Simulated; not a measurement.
{"material": "P6₃/mmc YCuO₂(11-20) on P3₁21 Te(10-10)", "family": "junctions of semiconductors and insulators", "design": {"substrate": "Te", "film": "YCuO2", "fit": 1}, "method": "One abrupt interface between two stoichiometric slabs in vacuum, at 0 K, with the film strained to the substrate. Indices are on the axes of each space group's standard setting. Each crystal was relaxed beforehand in r²SCAN+rVV10 in VASP. The learned potential PET-MAD ranked its faces and endings, and with D3 chose the arrangement, and but for magnetic metals and some other magnets set the film's thinning and inner displacements and each slab's far face, which DFT holds as they are. r²SCAN+rVV10 in our DFT code (PAW, 480 eV, dipole correction) relaxed up to 6 Å on each side of the interface, and the same atoms of each slab alone, for up to three pairs of endings. The values are those of the pair with the highest work of separation less the cost of its two cuts, which is the potential's less what the bare slabs gain in DFT. Band edges are those of the unstrained bulk crystals in HSE06, plus any spin–orbit shift from r²SCAN in VASP, lined up by the atoms' potentials in each slab's middle, and followed to the interface along any field there.", "check_against_measurements": {"summary": "The valence offsets were compared with published measurements on 103 pairs, whatever face was measured, and the conduction offsets on 40, many of them derived from measured gaps. They were 0.91 and 0.93 eV off (root mean square). Half of the valence offsets were within 0.38 eV, but 19 missed by over 1 eV, and the worst by 3.9 eV. Sorted afterwards, those with a face that is said to be made neutral by a partly filled plane, or with a warning of a field, did no better than predicting no change, and those with a gap of over 6 eV were about 1.2 eV off. The work and the dipole are unchecked. About a fifth of the library was added after this comparison: most of its magnets, ordered alloys and semimetals, every crystal of over 24 atoms, and those with Pr, Nd or a noble gas.", "properties": {"valence offset": {"bar": "missed, with a mean error in a change of 0.92 eV, against a bar of 0.35 and 1.76 for predicting no change", "least_change_taken_as_resolved": "0.95 eV"}, "conduction offset": {"bar": "missed, with a mean error in a change of 0.70 eV, against a bar of 0.35 and 1.42 for predicting no change", "least_change_taken_as_resolved": "0.95 eV"}}}, "warnings": ["Nothing tests how far the two crystals would react in time, or whether this interface could be grown. Other faces, endings or oxygen contents can give very different values."], "substrate": {"formula": "Te", "space_group": "P3_121", "lattice_lengths_A": [4.467, 4.467, 5.95], "face": "(10-10)", "cells_in_the_ending": 1, "outer_planes_before_relaxing": "Te, Te at 1.0 Å, Te at 2.1 Å", "hse06_gap_eV": 0.41, "r2scan_rvv10_gap_without_spin_orbit_coupling_eV": 0.34, "spin_orbit_coupling_included": true, "bare_ionisation_energy_eV": 4.7, "bare_electron_affinity_eV": 4.29}, "film": {"formula": "YCuO2", "space_group": "P6_3/mmc", "lattice_lengths_A": [3.519, 3.519, 11.347], "face": "(11-20)", "cells_in_the_ending": 1, "outer_planes_before_relaxing": "Y₂Cu₂O₄, Y₂Cu₂O₄ at 1.8 Å", "on_the_relaxed_bare_face": "each element's outermost atom lies at a depth of 0.0 Å for O, 0.1 Å for Cu and 0.1 Å for Y", "note": "The lattice lengths are the unstrained crystal's, and the bare levels the strained film's.", "hse06_gap_eV": 3.93, "r2scan_rvv10_gap_without_spin_orbit_coupling_eV": 2.94, "spin_orbit_coupling_included": true, "bare_ionisation_energy_eV": 4.95, "bare_electron_affinity_eV": 1.02}, "fit": "2 cells of YCuO₂(11-20) on 5 of Te(10-10), with [1-100] along [0001], in 132.9 Å² and 266 atoms; the film is strained by −1.6% and −2.4% in the plane and +1.7% along its normal", "values": {"valence_offset_eV": -0.7, "conduction_offset_eV": 2.81, "work_of_separation_J_per_m2": 0.49, "shortest_distance_across_A": 2.75, "interface_dipole_eV": -0.45, "alignment": "straddling (type I), with the lower conduction edge in Te and the higher valence edge in Te"}, "standard_errors": {}, "definitions": {"valence_offset_eV": "The film's valence edge less the substrate's.", "conduction_offset_eV": "The film's conduction edge less the substrate's.", "work_of_separation_J_per_m2": "The energy to part the interface into two relaxed slabs, with the film still strained.", "shortest_distance_across_A": "The shortest distance between an atom of the substrate and one of the film.", "interface_dipole_eV": "How far joining raises the film's levels against the substrate's, from where a common vacuum level puts them."}, "search": ["the learned potential PET-MAD, with D3's dispersion, relaxed 32 placings, and has a work of separation of 0.56 J/m² for this one", "Te ends, before relaxing and in one cell of its face, in Te, Te at 1.0 Å, Te at 2.1 Å", "YCuO₂ ends, before relaxing and in one cell of its face, in Y₂Cu₂O₄, Y₂Cu₂O₄ at 1.8 Å"], "other_endings": [], "bonding": "shortest distance across 2.75 Å (Cu–Te, the film's atom first); contacts within 1.17 times their covalent radii and 0.7 Å of both atoms' shortest: Cu–Te 1.5 per nm² at 2.75–3.11 Å, Y–Te 4.5 per nm² at 3.17–3.44 Å", "structure": {"cell_A": [[0.0, 5.95, 0.0], [-22.333, 0.0, 0.0], [0.0, 0.0, 56.0]], "symbols": "Te Te Te Te Te Te Te Te Te Te Te Te Te Te Te Te Te Te Te Te Te Te Te Te Te Te Te Te Te Te Te Te Te Te Te Te Te Te Te Te Te Te Te Te Te Te Te Te Te Te Te Te Te Te Te Te Te Te Te Te Te Te Te Te Te Te Te Te Te Te Te Te Te Te Te Te Te Te Te Te Te Te Te Te Te Te Te Te Te Te Y Y Cu Cu O O O O Y Y Cu Cu O O O O Y Y Cu Cu O O O O Y Y Cu Cu O O O O Y Y Cu Cu O O O O Y Y Cu Cu O O O O Y Y Cu Cu O O O O Y Y Cu Cu O O O O Y Y Cu Cu O O O O Y Y Cu Cu O O O O Y Y Cu Cu O O O O Y Y Cu Cu O O O O Y Y Cu Cu O O O O Y Y Cu Cu O O O O Y Y Cu Cu O O O O Y Y Cu Cu O O O O Y Y Cu Cu O O O O Y Y Cu Cu O O O O Y Y Cu Cu O O O O Y Y Cu Cu O O O O Y Y Cu Cu O O O O Y Y Cu Cu O O O O", "substrate_atoms": 90, "positions_from_the_learned_potential_A": [[-15.12, 5.84, 7.09], [-16.8, 1.9, 8.0], [-15.05, 3.88, 9.11], [-17.29, 5.94, 11.01], [-14.58, 1.98, 12.02], [-17.27, 3.97, 13.05], [-15.04, 0.0, 14.86], [-16.82, 1.98, 15.89], [-15.04, 3.97, 16.92], [-17.27, 0.0, 18.73], [-14.58, 1.98, 19.76], [-17.27, 3.97, 20.78], [-15.04, 0.0, 22.6], [-16.82, 1.98, 23.63], [-15.11, 3.99, 24.65], [-17.35, 5.91, 27.21], [-14.64, 2.08, 27.86], [-17.87, 4.01, 29.26], [-10.65, 5.84, 7.09], [-12.33, 1.9, 8.0], [-10.58, 3.88, 9.11], [-12.83, 5.94, 11.01], [-10.12, 1.98, 12.02], [-12.81, 3.97, 13.05], [-10.57, 0.0, 14.86], [-12.35, 1.98, 15.89], [-10.57, 3.97, 16.92], [-12.81, 0.0, 18.73], [-10.12, 1.98, 19.76], [-12.81, 3.97, 20.78], [-10.57, 0.0, 22.6], [-12.35, 1.98, 23.63], [-10.66, 4.0, 24.68], [-12.96, 0.24, 26.66], [-10.06, 1.96, 27.71], [-12.91, 4.23, 28.73], [-6.18, 5.84, 7.09], [-7.86, 1.9, 8.0], [-6.12, 3.88, 9.11], [-8.36, 5.94, 11.01], [-5.65, 1.98, 12.02], [-8.34, 3.97, 13.05], [-6.11, 0.0, 14.86], [-7.88, 1.98, 15.89], [-6.11, 3.97, 16.92], [-8.34, 0.0, 18.73], [-5.65, 1.98, 19.76], [-8.34, 3.97, 20.78], [-6.11, 0.0, 22.6], [-7.88, 1.98, 23.63], [-6.13, 3.98, 24.64], [-8.37, 0.09, 26.54], [-5.65, 1.91, 27.51], [-8.18, 3.93, 28.5], [-1.72, 5.84, 7.09], [-3.4, 1.9, 8.0], [-1.65, 3.88, 9.11], [-3.89, 5.94, 11.01], [-1.18, 1.98, 12.02], [-3.87, 3.97, 13.05], [-1.64, 0.0, 14.86], [-3.42, 1.98, 15.89], [-1.64, 3.97, 16.92], [-3.87, 0.0, 18.73], [-1.18, 1.98, 19.76], [-3.87, 3.97, 20.78], [-1.64, 0.0, 22.6], [-3.42, 1.98, 23.63], [-1.62, 3.96, 24.62], [-3.86, 0.07, 26.32], [-1.22, 1.89, 27.45], [-3.78, 3.93, 28.23], [-19.58, 5.84, 7.09], [-21.26, 1.9, 8.0], [-19.52, 3.88, 9.11], [-21.76, 5.94, 11.01], [-19.05, 1.98, 12.02], [-21.74, 3.97, 13.05], [-19.51, 0.0, 14.86], [-21.28, 1.98, 15.89], [-19.51, 3.97, 16.92], [-21.74, 0.0, 18.73], [-19.05, 1.98, 19.76], [-21.74, 3.97, 20.78], [-19.51, 0.0, 22.6], [-21.28, 1.98, 23.63], [-19.48, 3.96, 24.63], [-21.7, 0.06, 26.32], [-19.21, 1.92, 27.8], [-21.9, 4.07, 28.32], [-15.26, 4.81, 48.83], [-9.68, 4.8, 48.83], [-12.47, 2.93, 48.81], [-6.89, 0.74, 48.81], [-14.24, 2.93, 48.91], [-5.11, 0.74, 48.91], [-8.66, 0.73, 48.91], [-10.69, 2.92, 48.9], [-15.26, 1.83, 47.28], [-9.67, 1.83, 47.27], [-12.47, 5.72, 47.16], [-6.88, 3.88, 47.15], [-14.25, 5.76, 47.19], [-5.1, 3.85, 47.19], [-8.67, 3.85, 47.18], [-10.68, 5.75, 47.18], [-15.26, 4.8, 45.37], [-9.67, 4.81, 45.37], [-12.47, 2.81, 45.41], [-6.88, 0.85, 45.4], [-14.26, 2.8, 45.41], [-5.09, 0.86, 45.41], [-8.68, 0.86, 45.41], [-10.67, 2.8, 45.41], [-15.26, 1.83, 43.62], [-9.67, 1.83, 43.62], [-12.47, 5.78, 43.62], [-6.88, 3.83, 43.61], [-14.26, 5.76, 43.62], [-5.09, 3.84, 43.62], [-8.67, 3.83, 43.62], [-10.68, 5.79, 43.62], [-15.26, 4.8, 41.83], [-9.67, 4.81, 41.83], [-12.47, 2.81, 41.83], [-6.88, 0.85, 41.82], [-14.26, 2.79, 41.83], [-5.09, 0.87, 41.83], [-8.67, 0.85, 41.83], [-10.68, 2.81, 41.83], [-15.26, 1.83, 40.04], [-9.67, 1.83, 40.04], [-12.47, 5.78, 40.04], [-6.88, 3.83, 40.03], [-14.26, 5.76, 40.04], [-5.09, 3.84, 40.04], [-8.67, 3.83, 40.04], [-10.68, 5.79, 40.04], [-15.26, 4.8, 38.25], [-9.67, 4.81, 38.25], [-12.47, 2.81, 38.25], [-6.88, 0.85, 38.25], [-14.26, 2.79, 38.25], [-5.09, 0.87, 38.25], [-8.67, 0.85, 38.25], [-10.68, 2.81, 38.25], [-15.26, 1.83, 36.46], [-9.67, 1.83, 36.46], [-12.47, 5.78, 36.46], [-6.88, 3.83, 36.46], [-14.26, 5.76, 36.46], [-5.09, 3.84, 36.46], [-8.67, 3.83, 36.46], [-10.68, 5.79, 36.46], [-15.23, 4.79, 34.67], [-9.69, 4.82, 34.68], [-12.47, 2.79, 34.68], [-6.87, 0.85, 34.7], [-14.26, 2.78, 34.68], [-5.08, 0.86, 34.68], [-8.66, 0.86, 34.7], [-10.67, 2.81, 34.68], [-15.34, 1.8, 32.82], [-9.61, 1.85, 32.81], [-12.46, 5.79, 32.96], [-6.91, 3.88, 32.95], [-14.24, 5.77, 32.89], [-5.13, 3.83, 32.93], [-8.68, 3.91, 32.86], [-10.69, 5.81, 32.9], [-15.15, 4.79, 31.16], [-9.72, 4.84, 31.18], [-12.45, 2.91, 31.25], [-6.87, 0.81, 31.21], [-14.22, 2.84, 31.31], [-5.1, 0.8, 31.19], [-8.64, 0.75, 31.19], [-10.68, 2.91, 31.24], [-4.09, 4.81, 48.83], [-20.84, 4.8, 48.83], [-1.3, 2.93, 48.81], [-18.05, 0.74, 48.81], [-3.08, 2.93, 48.91], [-16.28, 0.74, 48.91], [-19.83, 0.73, 48.91], [-21.86, 2.92, 48.9], [-4.09, 1.83, 47.28], [-20.84, 1.83, 47.27], [-1.3, 5.72, 47.16], [-18.05, 3.88, 47.15], [-3.08, 5.76, 47.19], [-16.27, 3.85, 47.19], [-19.83, 3.85, 47.18], [-21.85, 5.75, 47.18], [-4.09, 4.8, 45.37], [-20.84, 4.81, 45.37], [-1.3, 2.81, 45.41], [-18.05, 0.85, 45.4], [-3.09, 2.8, 45.41], [-16.25, 0.86, 45.41], [-19.84, 0.86, 45.41], [-21.84, 2.8, 45.41], [-4.09, 1.83, 43.62], [-20.84, 1.83, 43.62], [-1.3, 5.78, 43.62], [-18.05, 3.83, 43.61], [-3.09, 5.76, 43.62], [-16.26, 3.84, 43.62], [-19.84, 3.83, 43.62], [-21.84, 5.79, 43.62], [-4.09, 4.8, 41.83], [-20.84, 4.81, 41.83], [-1.3, 2.81, 41.83], [-18.05, 0.85, 41.82], [-3.09, 2.79, 41.83], [-16.26, 0.87, 41.83], [-19.84, 0.85, 41.83], [-21.84, 2.81, 41.83], [-4.09, 1.83, 40.04], [-20.84, 1.83, 40.04], [-1.3, 5.78, 40.04], [-18.05, 3.83, 40.03], [-3.09, 5.76, 40.04], [-16.26, 3.84, 40.04], [-19.84, 3.83, 40.04], [-21.84, 5.79, 40.04], [-4.09, 4.8, 38.25], [-20.84, 4.81, 38.25], [-1.3, 2.81, 38.25], [-18.05, 0.85, 38.25], [-3.09, 2.79, 38.25], [-16.26, 0.87, 38.25], [-19.84, 0.85, 38.25], [-21.84, 2.81, 38.25], [-4.09, 1.83, 36.46], [-20.84, 1.83, 36.46], [-1.3, 5.78, 36.46], [-18.05, 3.83, 36.46], [-3.09, 5.76, 36.46], [-16.26, 3.84, 36.46], [-19.84, 3.83, 36.46], [-21.84, 5.79, 36.46], [-4.08, 4.8, 34.69], [-20.86, 4.8, 34.68], [-1.3, 2.81, 34.69], [-18.06, 0.84, 34.71], [-3.09, 2.8, 34.7], [-16.28, 0.83, 34.71], [-19.85, 0.85, 34.68], [-21.85, 2.8, 34.7], [-4.05, 1.83, 32.81], [-20.89, 1.81, 32.82], [-1.29, 5.67, 32.88], [-18.01, 3.84, 32.96], [-3.08, 5.74, 32.87], [-16.24, 3.87, 32.85], [-19.79, 3.81, 32.94], [-21.83, 5.71, 32.84], [-4.2, 4.8, 31.24], [-20.67, 4.78, 31.2], [-1.28, 2.99, 31.32], [-18.02, 0.78, 31.22], [-3.05, 2.99, 31.27], [-16.26, 0.68, 31.16], [-19.79, 0.79, 31.26], [-21.85, 2.97, 31.25]], "relaxed_positions_A": [[-15.12, 5.84, 7.09], [-16.8, 1.9, 8.0], [-15.05, 3.88, 9.11], [-17.29, 5.94, 11.01], [-14.58, 1.98, 12.02], [-17.27, 3.97, 13.05], [-15.04, 0.0, 14.86], [-16.82, 1.98, 15.89], [-15.04, 3.97, 16.92], [-17.27, 0.0, 18.73], [-14.58, 1.98, 19.76], [-17.27, 3.97, 20.78], [-15.04, 0.0, 22.6], [-16.82, 1.98, 23.63], [-15.09, 3.99, 24.65], [-17.36, 5.89, 27.23], [-14.57, 2.01, 27.87], [-17.92, 4.06, 29.36], [-10.65, 5.84, 7.09], [-12.33, 1.9, 8.0], [-10.58, 3.88, 9.11], [-12.83, 5.94, 11.01], [-10.12, 1.98, 12.02], [-12.81, 3.97, 13.05], [-10.57, 0.0, 14.86], [-12.35, 1.98, 15.89], [-10.57, 3.97, 16.92], [-12.81, 0.0, 18.73], [-10.12, 1.98, 19.76], [-12.81, 3.97, 20.78], [-10.57, 0.0, 22.6], [-12.35, 1.98, 23.63], [-10.64, 3.98, 24.67], [-12.9, 0.18, 26.61], [-10.1, 1.93, 27.65], [-12.84, 4.12, 28.74], [-6.18, 5.84, 7.09], [-7.86, 1.9, 8.0], [-6.12, 3.88, 9.11], [-8.36, 5.94, 11.01], [-5.65, 1.98, 12.02], [-8.34, 3.97, 13.05], [-6.11, 0.0, 14.86], [-7.88, 1.98, 15.89], [-6.11, 3.97, 16.92], [-8.34, 0.0, 18.73], [-5.65, 1.98, 19.76], [-8.34, 3.97, 20.78], [-6.11, 0.0, 22.6], [-7.88, 1.98, 23.63], [-6.12, 3.96, 24.65], [-8.37, 0.03, 26.54], [-5.65, 1.87, 27.48], [-8.21, 3.91, 28.5], [-1.72, 5.84, 7.09], [-3.4, 1.9, 8.0], [-1.65, 3.88, 9.11], [-3.89, 5.94, 11.01], [-1.18, 1.98, 12.02], [-3.87, 3.97, 13.05], [-1.64, 0.0, 14.86], [-3.42, 1.98, 15.89], [-1.64, 3.97, 16.92], [-3.87, 0.0, 18.73], [-1.18, 1.98, 19.76], [-3.87, 3.97, 20.78], [-1.64, 0.0, 22.6], [-3.42, 1.98, 23.63], [-1.62, 3.95, 24.63], [-3.87, -0.01, 26.33], [-1.26, 1.81, 27.4], [-3.77, 3.85, 28.26], [-19.58, 5.84, 7.09], [-21.26, 1.9, 8.0], [-19.52, 3.88, 9.11], [-21.76, 5.94, 11.01], [-19.05, 1.98, 12.02], [-21.74, 3.97, 13.05], [-19.51, 0.0, 14.86], [-21.28, 1.98, 15.89], [-19.51, 3.97, 16.92], [-21.74, 0.0, 18.73], [-19.05, 1.98, 19.76], [-21.74, 3.97, 20.78], [-19.51, 0.0, 22.6], [-21.28, 1.98, 23.63], [-19.49, 3.95, 24.64], [-21.73, -0.05, 26.33], [-19.16, 1.95, 27.77], [-21.96, 3.95, 28.33], [-15.26, 4.82, 48.82], [-9.68, 4.82, 48.82], [-12.47, 2.95, 48.8], [-6.89, 0.75, 48.8], [-14.25, 2.94, 48.9], [-5.11, 0.75, 48.9], [-8.67, 0.74, 48.9], [-10.7, 2.93, 48.89], [-15.26, 1.85, 47.27], [-9.68, 1.84, 47.26], [-12.47, 5.74, 47.15], [-6.89, 3.89, 47.14], [-14.26, 5.77, 47.18], [-5.11, 3.87, 47.18], [-8.67, 3.87, 47.17], [-10.69, 5.77, 47.18], [-15.26, 4.82, 45.36], [-9.68, 4.82, 45.36], [-12.47, 2.82, 45.4], [-6.89, 0.87, 45.4], [-14.27, 2.81, 45.4], [-5.09, 0.87, 45.4], [-8.68, 0.87, 45.4], [-10.68, 2.82, 45.4], [-15.26, 1.84, 43.61], [-9.68, 1.85, 43.61], [-12.47, 5.8, 43.61], [-6.89, 3.84, 43.6], [-14.26, 5.78, 43.61], [-5.1, 3.86, 43.61], [-8.68, 3.84, 43.61], [-10.68, 5.8, 43.61], [-15.26, 4.82, 41.82], [-9.68, 4.82, 41.82], [-12.47, 2.82, 41.82], [-6.89, 0.87, 41.82], [-14.26, 2.8, 41.82], [-5.1, 0.88, 41.82], [-8.68, 0.86, 41.82], [-10.68, 2.83, 41.82], [-15.26, 1.84, 40.03], [-9.68, 1.85, 40.03], [-12.47, 5.8, 40.03], [-6.89, 3.84, 40.03], [-14.26, 5.78, 40.03], [-5.1, 3.86, 40.03], [-8.68, 3.84, 40.03], [-10.68, 5.8, 40.03], [-15.26, 4.82, 38.24], [-9.68, 4.82, 38.24], [-12.47, 2.82, 38.24], [-6.89, 0.87, 38.24], [-14.26, 2.8, 38.24], [-5.1, 0.88, 38.24], [-8.68, 0.86, 38.24], [-10.68, 2.83, 38.24], [-15.26, 1.84, 36.45], [-9.68, 1.85, 36.45], [-12.47, 5.8, 36.45], [-6.89, 3.84, 36.45], [-14.26, 5.78, 36.45], [-5.1, 3.86, 36.45], [-8.68, 3.84, 36.45], [-10.68, 5.8, 36.45], [-15.24, 4.8, 34.68], [-9.69, 4.83, 34.69], [-12.48, 2.8, 34.63], [-6.87, 0.85, 34.66], [-14.27, 2.78, 34.64], [-5.08, 0.88, 34.65], [-8.66, 0.87, 34.68], [-10.68, 2.82, 34.65], [-15.38, 1.81, 32.81], [-9.59, 1.86, 32.81], [-12.46, 5.83, 32.93], [-6.91, 3.93, 32.92], [-14.24, 5.8, 32.9], [-5.14, 3.84, 32.93], [-8.69, 3.93, 32.85], [-10.69, 5.84, 32.9], [-15.1, 4.81, 31.17], [-9.74, 4.86, 31.2], [-12.45, 2.89, 31.18], [-6.88, 0.78, 31.17], [-14.21, 2.83, 31.29], [-5.11, 0.84, 31.18], [-8.65, 0.76, 31.15], [-10.68, 2.92, 31.22], [-4.1, 4.82, 48.82], [-20.85, 4.82, 48.82], [-1.31, 2.95, 48.8], [-18.06, 0.75, 48.8], [-3.08, 2.94, 48.9], [-16.28, 0.75, 48.9], [-19.83, 0.74, 48.9], [-21.86, 2.93, 48.89], [-4.09, 1.85, 47.27], [-20.84, 1.84, 47.26], [-1.31, 5.74, 47.15], [-18.06, 3.89, 47.14], [-3.09, 5.77, 47.18], [-16.27, 3.87, 47.18], [-19.84, 3.87, 47.17], [-21.86, 5.77, 47.18], [-4.09, 4.82, 45.36], [-20.84, 4.82, 45.36], [-1.3, 2.82, 45.4], [-18.05, 0.87, 45.4], [-3.1, 2.81, 45.4], [-16.26, 0.87, 45.4], [-19.85, 0.87, 45.4], [-21.84, 2.82, 45.4], [-4.09, 1.84, 43.61], [-20.84, 1.85, 43.61], [-1.3, 5.8, 43.61], [-18.05, 3.84, 43.6], [-3.09, 5.78, 43.61], [-16.26, 3.86, 43.61], [-19.84, 3.84, 43.61], [-21.85, 5.8, 43.61], [-4.09, 4.82, 41.82], [-20.84, 4.82, 41.82], [-1.3, 2.82, 41.82], [-18.05, 0.87, 41.82], [-3.09, 2.8, 41.82], [-16.26, 0.88, 41.82], [-19.84, 0.86, 41.82], [-21.85, 2.83, 41.82], [-4.09, 1.84, 40.03], [-20.84, 1.85, 40.03], [-1.3, 5.8, 40.03], [-18.05, 3.84, 40.03], [-3.09, 5.78, 40.03], [-16.26, 3.86, 40.03], [-19.84, 3.84, 40.03], [-21.85, 5.8, 40.03], [-4.09, 4.82, 38.24], [-20.84, 4.82, 38.24], [-1.3, 2.82, 38.24], [-18.05, 0.87, 38.24], [-3.09, 2.8, 38.24], [-16.26, 0.88, 38.24], [-19.84, 0.86, 38.24], [-21.85, 2.83, 38.24], [-4.09, 1.84, 36.45], [-20.84, 1.85, 36.45], [-1.3, 5.8, 36.45], [-18.05, 3.84, 36.45], [-3.09, 5.78, 36.45], [-16.26, 3.86, 36.45], [-19.84, 3.84, 36.45], [-21.85, 5.8, 36.45], [-4.08, 4.82, 34.69], [-20.86, 4.82, 34.68], [-1.3, 2.85, 34.66], [-18.07, 0.83, 34.67], [-3.09, 2.82, 34.68], [-16.29, 0.84, 34.69], [-19.86, 0.87, 34.65], [-21.85, 2.82, 34.67], [-4.03, 1.85, 32.8], [-20.9, 1.83, 32.81], [-1.3, 5.68, 32.86], [-18.02, 3.9, 32.86], [-3.09, 5.75, 32.85], [-16.24, 3.9, 32.83], [-19.8, 3.83, 32.91], [-21.84, 5.73, 32.84], [-4.24, 4.83, 31.24], [-20.72, 4.81, 31.2], [-1.3, 3.0, 31.24], [-18.03, 0.67, 31.12], [-3.07, 3.02, 31.2], [-16.26, 0.66, 31.13], [-19.8, 0.81, 31.22], [-21.86, 2.97, 31.2]], "largest_force_eV_per_A": 0.077}, "notes_on_the_results": {"warnings": ["In the slab of YCuO₂, the elements' potentials have shifted from the bulk's by amounts that differ by 0.26 eV, and their mean places its edges."]}, "run_times": ["structure search with the learned potential PET-MAD and D3 (266 atoms): 347 s on 16 vCPUs (AMD EPYC).", "r²SCAN+rVV10 potentials and edges of a bulk crystal in our DFT code, 2 runs (3 to 8 atoms): 4 to 6 s each on 16 vCPUs (AMD EPYC).", "HSE06 band edges of a bulk crystal in our DFT code, 2 runs (3 to 8 atoms): 7 to 12 s each on 16 vCPUs (AMD EPYC).", "r²SCAN+rVV10 relaxation of a slab in our DFT code (266 atoms): 2,833 s on 60 vCPUs (Intel Xeon).", "r²SCAN+rVV10 single point of a slab in our DFT code (266 atoms): 935 s on 60 vCPUs (Intel Xeon).", "r²SCAN+rVV10 relaxation of a slab in our DFT code, 2 runs (90 to 176 atoms): 453 to 480 s each on 16 vCPUs (Intel Xeon).", "r²SCAN+rVV10 single point of a slab in our DFT code, 2 runs (90 to 176 atoms): 153 to 436 s each on 16 vCPUs (Intel Xeon)."]}